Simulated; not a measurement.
{"formula": "RbGdSiS4", "space_group": "Pnma", "property": "Bader charges", "method": {"name": "r²SCAN+rVV10, with Bader's analysis of the density", "program": "our DFT code", "known_error": "In our tests on over 100 crystals, our DFT code's and VASP's mean charges of an element differed by 0.01 e in the median, and by about 0.3 e at most, in perchlorates, where our DFT code's match a calculation with all the electrons."}, "notes": ["A Bader charge is not an oxidation state: in a salt it's usually smaller, and in an alloy it also counts how the atoms share the space.", "Our own script averages the atoms' charges, and gives any maximum of the density on a bond between two like atoms of a non-metal or metalloid to those atoms.", "The remaining notes are on the crystal's structure and ground state.", "The gap in r²SCAN+rVV10 is typically 20 to 30% too narrow, by our tests.", "r²SCAN+rVV10 can choose the wrong magnetic order, or give one to a crystal that really has none."], "caution": "The crystal's structure or ground state is in some doubt; see the notes after the results.", "values": {"mean_charges_e": {"Rb": 0.85, "Gd": 1.96, "Si": 2.72, "S": -1.38}, "mean_basin_volumes_Å3": {"Rb": 28.1, "Gd": 16.8, "Si": 5.3, "S": 31.5}}, "structure": {"cell": {"a": 16.907, "b": 6.577, "c": 6.362}, "sites": [["Rb", "4c", 0.2181, 0.25, 0.0222], ["Gd", "4c", 0.4756, 0.25, 0.2073], ["Si", "4c", 0.4131, 0.25, 0.7091], ["S", "4c", 0.0332, 0.25, 0.8843], ["S", "4c", 0.3373, 0.25, 0.4483], ["S", "8d", 0.1053, 0.4983, 0.413]], "relaxed_in": "r²SCAN+rVV10", "starting_structure": "a guess, made by putting other elements into another crystal's structure, and relaxing or resizing it with learned potentials"}, "ground_state": {"method": "r²SCAN+rVV10", "program": "our DFT code", "energy_above_hull_meV_per_atom": 8, "magnetic_order": "antiferromagnetic", "kind_of_order_is_decided_in_this_method": false}, "notes_on_the_results": {"notes": ["The remaining notes are on the crystal's structure and ground state.", "The crystal lies 8 meV per atom above another structure of this formula, one from our own calculations in space group P2_1.", "The magnetic order is undecided, since the lowest states are too close to rank with confidence."]}, "run_times": {"this_property": ["Our DFT code, r²SCAN+rVV10 single point with Bader charges (28 atoms, 60 k-points, spin-polarised): 95 s on 16 vCPUs (AMD EPYC)."]}}